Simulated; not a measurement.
{"film": "amorphous InGaZnO₄ of low density (4.75 g/cm³)", "defect": "one added O", "series": "Added O atoms in amorphous InGaZnO₄ of low density (4.75 g/cm³), from site to site", "method": "Plane-wave PAW DFT in our DFT code, at the one k-point (¼, ¼, ¼) and at the film's own fixed lattice. r²SCAN found the structures, with the middle of a smooth cutoff at 330 eV in the searches and then at 540 eV. HSE06, DD-PBE0 and HISS are single points at those structures, at 510 eV. DD-PBE0 has 1/ε∞ = 0.337 of exact exchange, by the film's calculated ε∞, and HISS is a double range-separated hybrid. An even number of electrons was relaxed without spin, and then tested for a lower magnetic state in r²SCAN, but in the hybrids only at a peroxide's saddles with a narrow gap. \"HSE06, relaxed\" is no single point, but has each structure converged again in HSE06. At each charge DFT relaxed starting structures about the site. Where a first round of those gave a form of the wanted sort, with an even number of electrons, a learned potential proposed more. The lowest form of that sort was taken, which needn't be the lowest in the cell. Where hops were searched, it then settled, step by step, into any lower minimum that it reaches with its charge kept, either over less than 0.2 eV or, if that minimum is no hop away, by a way no higher than its lowest hop. The film wasn't annealed about it. At −2 the added O is an oxide ion like the rest, and is taken to be the one that is left over when all O are matched to the perfect film's sites by the least movement. At 0 two O are bonded, as a peroxide. The first starts lay within about 3.5 Å of the chosen O, and were followed wherever they relaxed to. The charge −1, which has one hole within 4.2 Å of the added O, was searched from their forms. A single hole counts as trapped if two atoms have at least 0.45 of its spin in r²SCAN, by Hirshfeld's moments. r²SCAN tends to spread a hole, and to distort the film too little about it. It may find none where a hybrid would, and the hybrids' single points may bind one too weakly. That, or a missed form, would make the correlation energy U too low. So a hole was also relaxed in HSE06 directly, with the metals pushed back from one O near the defect, and the spin set there. It began from r²SCAN's lowest minimum, or from the form with no hole, and r²SCAN's starts may include its result. In \"HSE06, relaxed\", levels and comparisons between sites take the lower of the two forms, unless that hole went over 4.2 Å away. Where it's over 0.1 eV the lower, those comparisons leave out the other methods' values that involve this charge, as a film's means always do. They leave out those values in every method where HSE06's hole didn't stay at the defect, and r²SCAN's lies over 0.2 eV above one that spread or went elsewhere. A hop moves the defect by over 1.5 Å, or changes which anions are bonded to each other. It keeps its charge all the way, and in r²SCAN has a barrier back of at least 0.15 eV. Ways on which the charge leaves for a band weren't aimed at, and don't count. An oxide ion often moves by pushing on the next, so any O within 3 Å of it may make that move. But where the spare's own place moves no more than 1.5 Å, it's called a rearrangement, and isn't ranked among the ion's hops. A peroxide's paths were searched without spin, so a lower one on which its two holes part would be missed. A hop's barrier is r²SCAN's highest saddle over the start, with no zero-point energy or correction for images. Where it has several, those within 0.1 eV of that one were tested too, and some lower ones, as where its prefactor is large. So was every saddle at which a peroxide's bond is over 1.6 Å long, or shared with a third O, as the hybrids raise those. Its rate adds the waiting time over any of them that lengthens the wait by a quarter or more in some method. An untested one may still be the slowest. A rate is along that one way, and counts no time in any minimum but the start. A hop's end may fall further. A single hop may be undone, so these aren't the activation energies of diffusion. Climbing-image nudged elastic bands (NEBs) ran towards the likeliest neighbouring minima. A saddle was sought at each hump, and any that converged was relaxed down both sides, until saddles, or NEBs with no hump, joined the two ends, or a few rounds had run. The lowest hops found are given, with each sort of end in turn. Rates are from harmonic transition-state theory with quantum modes and no thermal expansion, times Skodje and Truhlar's tunnelling factor for a parabolic barrier. A prefactor is one saddle's rate divided by exp(−barrier/kT), so it includes the zero-point energy, which the barrier leaves out. Every method's rate has r²SCAN's prefactor, in which any other mode within 15 cm⁻¹ of zero counts as 15. The modes are the whole cell's, at the lower cutoff. Structures and charges are r²SCAN's. A way that was still unjoined after a few rounds of NEBs was dropped, unless those put it under every joined hop, in which case more were run. In, Ga and Zn count as bonded to O, F or N within 2.65, 2.35 and 2.5 Å, and to Cl within 0.35 more. Two anions are bonded within 2.1 Å, or 2.3 with Cl. A metal's count of O leaves out an added O₂. Its bond to O is broken or made if it passes that length by 0.15 Å on both sides.", "film's_making": "The film is modelled by 8 cubic, periodic and stoichiometric cells of 168 atoms, with no surface and no hydrogen of their own. A learned potential cooled each from a melt, at 10 K/ps from 1,900 to 700 K, in a swollen box that it then released, which left it less dense, with wider voids. r²SCAN relaxed the cells to zero pressure, though a cube keeps a shear stress of about 1 GPa, and aged them: it put a vacancy (neutral, and +2) or a proton at each O, or a hydride beside each metal atom, relaxed, undid that and relaxed again, and kept any form that was over 0.04 eV lower with no O–O or metal–metal bond. A wider search can still find lower ones. A sputtered or ALD film isn't made so, and its structure may differ.", "known_errors": "At 14 sites of seven such defects in two compositions, r²SCAN's search was repeated with about twice the starts and paths. Two, of F and Cl in an O's place, found lower starts and hadn't ended. Of the others' 14 lowest barriers, eight stayed within 0.05 eV, and six fell, by 3 to 23%, so a lower hop is often missed. Converged again in cells four times as large, in r²SCAN at the lower cutoff, 13 barriers moved by 0.06 eV (root mean square; 4% of their mean), and one of them by about 20%. Another, which moves 26 atoms, didn't converge there. At the same structures, 94 r²SCAN barriers, none of them O₂'s, differed in VASP by 0.05 eV (root mean square; 4% of their mean), and the oxide ion's by 9%. Against the RPA at the same structures, 131 barriers of F, Cl, N₂ and the oxide ion differed by 8% in r²SCAN, 4% in HSE06, 5% in DD-PBE0 and 14% in HISS (root mean squares, over their mean of 1.3 eV). But 31 of a peroxide were on average 5% under the RPA's in r²SCAN, and 28% over it in HSE06, 33% in DD-PBE0 and 55% in HISS. These defects' prefactors weren't tested, and nor was the harmonic approximation.", "lab_check": "We know of no measured barrier or rate that is surely this defect's, so these values are unchecked.", "cell": {"atoms": "In24 Ga24 Zn24 O96", "side_Å": 13.65, "film's_density_g/cm³": 4.75}, "site": "cell 3, site 119, an O that was chosen at random, apart from its cell's others", "charges": [{"charge": "−2", "start": {"it_is": "an oxide ion", "its_anions": [{"atom": "O", "its_metals_(and_how_many_O_each_has)": "Ga at 2.06 Å (5 O), In at 2.10 Å (6 O), In at 2.28 Å (6 O), In at 2.32 Å (6 O)", "Bader_charge_e": -1.28}]}, "other_charges'_lowest_forms,_with_electrons_at_the_conduction_edge": {"0": {"away_Å": 4.1, "over_this_start,_with_that_move_but_no_barrier_eV": {"r²SCAN": 2.32, "HSE06": 2.52, "DD-PBE0": 3.69, "HISS": 3.14, "HSE06, relaxed": 2.57}}, "−1": {"away_Å": 0.1, "over_this_start,_with_that_move_but_no_barrier_eV": {"r²SCAN": 1.39, "HSE06": 1.78, "DD-PBE0": 2.44, "HISS": 2.27, "HSE06, relaxed": 1.78}}}, "search": "22 relaxations at neighbouring places, 24 NEBs and 26 saddles, some of which may be the same", "hops": [{"hop": "the spare oxide ion moves on", "the_spare's_place_moves,_whichever_O_takes_it,_by_Å": 2.29, "saddles_on_the_way": 3, "film's_change": {"furthest_move": "O by 1.84 Å", "move_over_0.5_Å": "14 O, 5 Zn, 4 In and 1 Ga", "bonds_broken": "6 In–O, 1 Ga–O and 2 Zn–O", "bonds_made": "5 In–O and 4 Zn–O"}, "saddle": {"its_unstable_mode_moves_most": "O", "moving_O's_metals": "Ga at 2.02 Å (5 O), In at 2.03 Å (6 O), In at 2.34 Å (6 O)", "atoms_within_3.5_Å_of_the_moving_O_xyz": "O 0.00 0.00 0.00; Ga -1.57 0.86 -0.94; In 1.40 -0.95 1.12; In -0.12 -1.94 -1.30; O -2.08 -1.04 -1.00; In -0.91 1.25 2.18; O -0.39 2.31 -1.45; O -0.33 -2.68 0.71; O -2.29 1.66 0.58; O 0.61 2.50 1.35; O 2.10 -1.99 -0.71; In -2.27 -1.75 0.93; O 0.38 -0.47 3.15; O 2.90 0.61 1.35; Zn 0.95 1.79 -2.64; O -2.28 -0.39 2.57; Ga 0.07 3.50 -0.15", "imaginary_wavenumber_cm⁻¹": 118}, "end": {"it_is": "an oxide ion", "its_anions": [{"atom": "O", "its_metals_(and_how_many_O_each_has)": "Ga at 1.93 Å (5 O), In at 2.06 Å (4 O), In at 2.20 Å (6 O)", "Bader_charge_e": -1.26}]}, "end_over_the_start_eV": {"r²SCAN": 0.4, "HSE06": 0.62, "DD-PBE0": 0.65, "HISS": 0.73}, "barrier_eV": {"r²SCAN": 0.75, "HSE06": 0.91, "DD-PBE0": 0.96, "HISS": 1.04, "HSE06, relaxed": 0.89}, "barrier's_range_across_methods": {"eV": 0.29, "percent_of_their_mean": 32}, "zero-point_change_eV": -0.05, "rates": {"100 °C": {"prefactor_THz": 150.0, "log10_of_the_rate_per_second": {"r²SCAN": 4.1, "HSE06": 1.9, "DD-PBE0": 1.2, "HISS": 0.1, "HSE06, relaxed": 2.2}, "range_in_decades": 4.0}, "250 °C": {"prefactor_THz": 130.0, "log10_of_the_rate_per_second": {"r²SCAN": 6.9, "HSE06": 5.4, "DD-PBE0": 4.9, "HISS": 4.1, "HSE06, relaxed": 5.5}, "range_in_decades": 2.8}, "400 °C": {"prefactor_THz": 120.0, "log10_of_the_rate_per_second": {"r²SCAN": 8.5, "HSE06": 7.3, "DD-PBE0": 6.9, "HISS": 6.3, "HSE06, relaxed": 7.4}, "range_in_decades": 2.2}}, "notes": ["At the end, relaxing in HSE06 led to another structure, with a move of 0.8 Å, so that has no value.", "Much of the cell rearranges on the way, so its barrier and prefactor may depend strongly on the cell's size."]}, {"hop": "the spare oxide ion moves on", "the_spare's_place_moves,_whichever_O_takes_it,_by_Å": 3.02, "saddles_on_the_way": 1, "film's_change": {"furthest_move": "O by 2.05 Å", "move_over_0.5_Å": "5 O", "bonds_broken": "3 In–O, 2 Ga–O and 1 Zn–O", "bonds_made": "1 In–O, 1 Ga–O and 2 Zn–O"}, "saddle": {"its_unstable_mode_moves_most": "O", "moving_O's_metals": "In at 2.01 Å (6 O), In at 2.09 Å (6 O)", "atoms_within_3.5_Å_of_the_moving_O_xyz": "O 0.00 0.00 0.00; In 1.25 -1.58 -0.04; In -1.47 1.09 1.01; Ga 1.70 1.64 0.50; O 0.08 2.59 0.13; Ga -1.46 0.40 -2.16; O 2.66 0.04 -0.02; O -2.51 1.10 -0.82; O -0.32 -0.95 -2.69; O 0.01 -1.74 2.29; O -2.45 -0.75 1.74; O -0.30 1.72 -2.74; In -1.65 -2.60 1.14; O -0.41 -3.37 -0.44", "imaginary_wavenumber_cm⁻¹": 168}, "end": {"it_is": "an oxide ion", "its_anions": [{"atom": "O", "its_metals_(and_how_many_O_each_has)": "Ga at 1.81 Å (4 O), Zn at 1.93 Å (4 O), In at 2.11 Å (5 O)", "Bader_charge_e": -1.3}]}, "end_over_the_start_eV": {"r²SCAN": 0.63, "HSE06": 0.56, "DD-PBE0": 0.52, "HISS": 0.51, "HSE06, relaxed": 0.56}, "barrier_eV": {"r²SCAN": 1.21, "HSE06": 1.19, "DD-PBE0": 1.21, "HISS": 1.24, "HSE06, relaxed": 1.19}, "barrier's_range_across_methods": {"eV": 0.05, "percent_of_their_mean": 4}, "zero-point_change_eV": -0.02, "rates": {"100 °C": {"prefactor_THz": 13.0, "log10_of_the_rate_per_second": {"r²SCAN": -3.2, "HSE06": -3.0, "DD-PBE0": -3.2, "HISS": -3.7, "HSE06, relaxed": -3.0}, "range_in_decades": 0.7}, "250 °C": {"prefactor_THz": 13.0, "log10_of_the_rate_per_second": {"r²SCAN": 1.5, "HSE06": 1.6, "DD-PBE0": 1.5, "HISS": 1.1, "HSE06, relaxed": 1.6}, "range_in_decades": 0.5}, "400 °C": {"prefactor_THz": 13.0, "log10_of_the_rate_per_second": {"r²SCAN": 4.1, "HSE06": 4.2, "DD-PBE0": 4.1, "HISS": 3.8, "HSE06, relaxed": 4.2}, "range_in_decades": 0.4}}}], "barriers_of_the_other_hops_that_were_found,_in_r²SCAN_at_the_lower_cutoff_eV": [1.37, 1.63, 1.64]}, {"charge": "0", "start": {"it_is": "a peroxide ion", "bonds": ["O–O at 1.476 Å"], "its_anions": [{"atom": "O", "its_metals_(and_how_many_O_each_has)": "Ga at 1.89 Å (4 O), In at 2.15 Å (6 O)", "Bader_charge_e": -0.76}, {"atom": "O", "its_metals_(and_how_many_O_each_has)": "Zn at 2.05 Å (4 O), In at 2.22 Å (6 O)", "Bader_charge_e": -0.66}]}, "other_charges'_lowest_forms,_with_electrons_at_the_conduction_edge": {"−1": {"away_Å": 4.1, "over_this_start,_with_that_move_but_no_barrier_eV": {"r²SCAN": -0.93, "HSE06": -0.74, "DD-PBE0": -1.25, "HISS": -0.87, "HSE06, relaxed": -0.78}}, "−2": {"away_Å": 4.1, "over_this_start,_with_that_move_but_no_barrier_eV": {"r²SCAN": -2.32, "HSE06": -2.52, "DD-PBE0": -3.69, "HISS": -3.14, "HSE06, relaxed": -2.57}}}, "search": "36 relaxations at neighbouring places, 18 NEBs and 22 saddles, some of which may be the same", "hops": [{"hop": "the O–O bond passes to another pair of O", "saddles_on_the_way": 4, "film's_change": {"furthest_move": "O by 2.80 Å", "move_over_0.5_Å": "6 O, 2 Zn and 1 In", "bonds_broken": "2 In–O and 2 Zn–O", "bonds_made": "2 In–O and 2 Zn–O"}, "saddle": {"its_unstable_mode_moves_most": "O", "bonds": ["O–O at 1.948 Å", "O–O at 1.894 Å"], "its_anions": [{"atom": "O", "its_metals_(and_how_many_O_each_has)": "In at 2.15 Å (6 O), In at 2.28 Å (6 O)", "Bader_charge_e": -0.67}, {"atom": "O", "its_metals_(and_how_many_O_each_has)": "Zn at 1.90 Å (3 O), Zn at 2.04 Å (4 O), In at 2.23 Å (6 O)", "Bader_charge_e": -1.03}, {"atom": "O", "its_metals_(and_how_many_O_each_has)": "Ga at 1.87 Å (4 O), Zn at 2.10 Å (4 O), In at 2.15 Å (6 O)", "Bader_charge_e": -1.05}], "moving_O's_metals": "In at 2.15 Å (6 O), In at 2.28 Å (6 O)", "atoms_within_3.5_Å_of_the_moving_O_xyz": "O 0.00 0.00 0.00; O 0.77 0.05 1.73; O -0.86 0.18 -1.74; In 0.72 1.65 -1.17; In -1.34 -0.36 1.81; Zn -1.18 -1.80 -1.43; O -1.88 -1.95 0.43; Zn 0.32 2.07 2.07; O 2.40 0.35 -1.75; O 0.02 3.01 0.43; O -1.79 1.65 1.91; Ga 2.09 -1.22 2.10; In 2.34 -1.67 -1.47; Zn -2.61 0.90 -1.71; O 0.51 -2.32 -2.23; O 2.61 -2.13 0.59", "imaginary_wavenumber_cm⁻¹": 273}, "end": {"it_is": "a peroxide ion", "bonds": ["O–O at 1.477 Å"], "its_anions": [{"atom": "O", "its_metals_(and_how_many_O_each_has)": "In at 2.10 Å (5 O), In at 2.39 Å (6 O)", "Bader_charge_e": -0.71}, {"atom": "O", "its_metals_(and_how_many_O_each_has)": "Zn at 1.93 Å (3 O), Zn at 2.07 Å (5 O)", "Bader_charge_e": -0.69}]}, "end_over_the_start_eV": {"r²SCAN": 0.15, "HSE06": 0.27, "DD-PBE0": 0.26, "HISS": 0.28, "HSE06, relaxed": 0.22}, "barrier_eV": {"r²SCAN": 0.97, "HSE06": 1.49, "DD-PBE0": 1.62, "HISS": 1.75, "HSE06, relaxed": 1.46}, "barrier's_range_across_methods": {"eV": 0.77, "percent_of_their_mean": 53}, "zero-point_change_eV": -0.02, "rates": {"100 °C": {"prefactor_THz": 3.3, "log10_of_the_rate_per_second": {"r²SCAN": -0.6, "HSE06": -7.7, "DD-PBE0": -9.3, "HISS": -11.1, "HSE06, relaxed": -7.2}, "range_in_decades": 10.4}, "250 °C": {"prefactor_THz": 3.0, "log10_of_the_rate_per_second": {"r²SCAN": 3.1, "HSE06": -1.9, "DD-PBE0": -3.1, "HISS": -4.4, "HSE06, relaxed": -1.6}, "range_in_decades": 7.4}, "400 °C": {"prefactor_THz": 2.8, "log10_of_the_rate_per_second": {"r²SCAN": 5.2, "HSE06": 1.3, "DD-PBE0": 0.3, "HISS": -0.6, "HSE06, relaxed": 1.5}, "range_in_decades": 5.8}}}], "barriers_of_the_other_hops_that_were_found,_in_r²SCAN_at_the_lower_cutoff_eV": [1.05, 1.1, 1.15, 1.49, 1.75, 1.96, 2.17], "notes": ["r²SCAN's search also met a minimum 0.51 eV under the start, with the defect 3.0 Å away and 6 of the atoms moved by over 0.5 Å.", "In r²SCAN, HSE06, DD-PBE0, HISS and relaxed HSE06, another charge's lowest form lies under the top of every hop that was found, so it may sooner change its charge in a film that has free electrons. Doing so in place may take more."]}], "note_on_the_runs": "A run of rough relaxations has up to four, with the time of all and the steps of the longest.", "run_times": ["rough r²SCAN relaxations of a search, in our DFT code, 15 runs (169 atoms): 432 to 1,985 s each on 4 vCPUs (AMD EPYC, Intel Xeon).", "rough r²SCAN bands, with their saddles and descents, in our DFT code, 42 runs (169 atoms): 371 to 8,362 s each on 4 vCPUs (AMD EPYC, Intel Xeon).", "r²SCAN saddle search and single point, in our DFT code, 3 runs (169 atoms): 326 to 471 s each on 8 vCPUs (AMD EPYC).", "single points in HSE06, DD-PBE0, HISS, with the search for lower states, in our DFT code (169 atoms): 50 s on one H100.", "HSE06 saddle search and single point, in our DFT code, 3 runs (169 atoms): 691 to 4,324 s each on 16 vCPUs (AMD EPYC, Intel Xeon).", "r²SCAN relaxation and single point, in our DFT code, 3 runs (169 atoms): 260 to 749 s each on 8 vCPUs (AMD EPYC, Intel Xeon).", "single points in HSE06, DD-PBE0, HISS, with the search for lower states, in our DFT code, 5 runs (169 atoms): 709 to 2,169 s each on 16 vCPUs (AMD EPYC, Intel Xeon).", "HSE06 relaxation and single point, in our DFT code, 3 runs (169 atoms): 675 to 1,135 s each on 16 vCPUs (AMD EPYC, Intel Xeon).", "the whole cell's rough r²SCAN force constants, by finite differences, in our DFT code, 5 runs (169 atoms): 181 to 257 s each on one H100.", "the whole cell's rough r²SCAN force constants, by finite differences, in our DFT code, 2 runs (169 atoms): 12,954 to 28,689 s each on 4 vCPUs (AMD EPYC, Intel Xeon).", "single points in r²SCAN, HSE06, DD-PBE0, HISS, with the search for lower states, in our DFT code, 4 runs (169 atoms): 43 to 55 s each on one H100."]}